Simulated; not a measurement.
{"formula": "CaInNbO5", "space_group": "C2/c", "property": "infrared spectrum", "method": {"name": "r²SCAN, from the harmonic vibrations at Γ and the Born charges", "program": "dft", "known_error": "In our tests of r²SCAN on 200 measured infrared and Raman lines of 41 crystals, half of the frequencies were within 1.6% and nine in ten within 7%, soft ones worst, but no intensity was compared with a measurement."}, "notes": ["By symmetry, the optical modes are 9Ag + 12Bg, seen in Raman spectra alone; and 11Au + 13Bu, seen in infrared spectra alone.", "Only a few kinds of bond are examined in naming a mode's motion, so it may also stretch others.", "The lines are at their harmonic, transverse frequencies, and a negative one is imaginary. Stability away from Γ wasn't calculated. Intensities are areas, averaged over directions and for a mole of the formula as it's written. A relative one has the largest as 100, and is null where symmetry forbids the line. Brackets give the direction of the field that is absorbed. Only the main shares of the kinetic energy are given.", "The remaining notes are on the crystal's structure and ground state.", "In a wide-gap oxide of Ti, V, Nb, Ta, Mo or W, the gap in r²SCAN is typically 0 to 15% below the measured edge of absorption, by our tests."], "caution": "Some of these results are doubtful; see the notes after them.", "structure": {"cell": {"a": 7.721, "b": 9.15, "c": 7.783, "beta": 118.81}, "sites": [["Ca", "4e", 0, 0.3047, 0.25], ["In", "4e", 0, 0.663, 0.25], ["Nb", "4a", 0, 0, 0], ["O", "4e", 0, 0.0415, 0.25], ["O", "8f", 0.0144, 0.2178, 0.5366], ["O", "8f", 0.2092, 0.498, 0.8632]], "relaxed_in": "r²SCAN", "starting_structure": "a guess, made by putting other elements into a known structure and scaling its cell"}, "values": {"infrared_active_lines": 24, "strongest_line_cm-1": null, "as_calculated_for_the_unstable_structure": {"strongest_line_cm-1": 549, "its_intensity_km_per_mol": 1761, "total_intensity_km_per_mol": 11094, "highest_polar_longitudinal_frequency_cm-1": 777, "lines": [{"frequency_cm-1": -116, "symmetry": "Bu (⊥ b)", "relative_intensity": 95, "raman_active": false, "kinetic_energy": "Nb 66%, O 26%", "motion": "stretches Nb–O"}, {"frequency_cm-1": -93, "symmetry": "Bg", "relative_intensity": null, "raman_active": true, "kinetic_energy": "O 49%, In 26%, Ca 25%"}, {"frequency_cm-1": 64, "symmetry": "Bu (⊥ b)", "relative_intensity": 2, "raman_active": false, "kinetic_energy": "Ca 50%, In 19%, O 17%"}, {"frequency_cm-1": 95, "symmetry": "Ag", "relative_intensity": null, "raman_active": true, "kinetic_energy": "In 46%, O 46%"}, {"frequency_cm-1": 100, "symmetry": "Au (∥ b)", "relative_intensity": 1, "raman_active": false, "kinetic_energy": "O 53%, Nb 33%"}, {"frequency_cm-1": 106, "symmetry": "Bg", "relative_intensity": null, "raman_active": true, "kinetic_energy": "O 72%, In 28%"}, {"frequency_cm-1": 127, "symmetry": "Bg", "relative_intensity": null, "raman_active": true, "kinetic_energy": "In 46%, O 30%, Ca 24%"}, {"frequency_cm-1": 134, "symmetry": "Bu (⊥ b)", "relative_intensity": 38, "raman_active": false, "kinetic_energy": "O 69%, In 26%"}, {"frequency_cm-1": 136, "symmetry": "Bu (⊥ b)", "relative_intensity": 7, "raman_active": false, "kinetic_energy": "Nb 34%, In 25%, Ca 22%"}, {"frequency_cm-1": 153, "symmetry": "Bu (⊥ b)", "relative_intensity": 11, "raman_active": false, "kinetic_energy": "O 56%, Nb 17%, Ca 17%"}, {"frequency_cm-1": 154, "symmetry": "Bg", "relative_intensity": null, "raman_active": true, "kinetic_energy": "In 51%, Ca 47%"}, {"frequency_cm-1": 185, "symmetry": "Au (∥ b)", "relative_intensity": 0, "raman_active": false, "kinetic_energy": "O 74%"}, {"frequency_cm-1": 189, "symmetry": "Ag", "relative_intensity": null, "raman_active": true, "kinetic_energy": "O 73%, In 23%"}, {"frequency_cm-1": 209, "symmetry": "Au (∥ b)", "relative_intensity": 0, "raman_active": false, "kinetic_energy": "O 52%, In 25%, Nb 22%"}, {"frequency_cm-1": 220, "symmetry": "Bu (⊥ b)", "relative_intensity": 1, "raman_active": false, "kinetic_energy": "O 55%, Ca 21%, Nb 18%"}, {"frequency_cm-1": 234, "symmetry": "Au (∥ b)", "relative_intensity": 0, "raman_active": false, "kinetic_energy": "Nb 39%, O 34%, Ca 25%"}, {"frequency_cm-1": 237, "symmetry": "Ag", "relative_intensity": null, "raman_active": true, "kinetic_energy": "O 91%"}, {"frequency_cm-1": 251, "symmetry": "Bg", "relative_intensity": null, "raman_active": true, "kinetic_energy": "O 50%, Ca 28%, In 22%"}, {"frequency_cm-1": 267, "symmetry": "Bg", "relative_intensity": null, "raman_active": true, "kinetic_energy": "Ca 69%, O 17%"}, {"frequency_cm-1": 274, "symmetry": "Ag", "relative_intensity": null, "raman_active": true, "kinetic_energy": "Ca 76%"}, {"frequency_cm-1": 287, "symmetry": "Bu (⊥ b)", "relative_intensity": 11, "raman_active": false, "kinetic_energy": "Ca 52%, Nb 21%, O 17%"}, {"frequency_cm-1": 301, "symmetry": "Au (∥ b)", "relative_intensity": 3, "raman_active": false, "kinetic_energy": "Nb 48%, O 26%, Ca 25%"}, {"frequency_cm-1": 309, "symmetry": "Ag", "relative_intensity": null, "raman_active": true, "kinetic_energy": "O 92%"}, {"frequency_cm-1": 333, "symmetry": "Au (∥ b)", "relative_intensity": 48, "raman_active": false, "kinetic_energy": "O 50%, Nb 32%"}, {"frequency_cm-1": 341, "symmetry": "Bu (⊥ b)", "relative_intensity": 20, "raman_active": false, "kinetic_energy": "O 57%, Nb 38%"}, {"frequency_cm-1": 362, "symmetry": "Au (∥ b)", "relative_intensity": 37, "raman_active": false, "kinetic_energy": "O 86%"}, {"frequency_cm-1": 364, "symmetry": "Bu (⊥ b)", "relative_intensity": 38, "raman_active": false, "kinetic_energy": "O 65%, Nb 22%", "motion": "stretches Nb–O"}, {"frequency_cm-1": 379, "symmetry": "Bg", "relative_intensity": null, "raman_active": true, "kinetic_energy": "O 97%"}, {"frequency_cm-1": 397, "symmetry": "Bu (⊥ b)", "relative_intensity": 43, "raman_active": false, "kinetic_energy": "O 81%"}, {"frequency_cm-1": 402, "symmetry": "Au (∥ b)", "relative_intensity": 28, "raman_active": false, "kinetic_energy": "Nb 61%, O 31%"}, {"frequency_cm-1": 410, "symmetry": "Bg", "relative_intensity": null, "raman_active": true, "kinetic_energy": "O 95%"}, {"frequency_cm-1": 437, "symmetry": "Bg", "relative_intensity": null, "raman_active": true, "kinetic_energy": "O 96%"}, {"frequency_cm-1": 438, "symmetry": "Ag", "relative_intensity": null, "raman_active": true, "kinetic_energy": "O 93%"}, {"frequency_cm-1": 471, "symmetry": "Bu (⊥ b)", "relative_intensity": 89, "raman_active": false, "kinetic_energy": "O 96%", "motion": "stretches Nb–O"}, {"frequency_cm-1": 479, "symmetry": "Au (∥ b)", "relative_intensity": 2, "raman_active": false, "kinetic_energy": "O 81%"}, {"frequency_cm-1": 491, "symmetry": "Ag", "relative_intensity": null, "raman_active": true, "kinetic_energy": "O 98%"}, {"frequency_cm-1": 549, "symmetry": "Bu (⊥ b)", "relative_intensity": 100, "raman_active": false, "kinetic_energy": "O 95%", "motion": "stretches In–O and Nb–O"}, {"frequency_cm-1": 589, "symmetry": "Bg", "relative_intensity": null, "raman_active": true, "kinetic_energy": "O 98%", "motion": "stretches Nb–O"}, {"frequency_cm-1": 594, "symmetry": "Au (∥ b)", "relative_intensity": 44, "raman_active": false, "kinetic_energy": "O 95%", "motion": "stretches In–O and Nb–O"}, {"frequency_cm-1": 604, "symmetry": "Bg", "relative_intensity": null, "raman_active": true, "kinetic_energy": "O 96%", "motion": "stretches In–O and Nb–O"}, {"frequency_cm-1": 612, "symmetry": "Bu (⊥ b)", "relative_intensity": 8, "raman_active": false, "kinetic_energy": "O 96%", "motion": "stretches In–O and Nb–O"}, {"frequency_cm-1": 633, "symmetry": "Ag", "relative_intensity": null, "raman_active": true, "kinetic_energy": "O 97%", "motion": "stretches In–O"}, {"frequency_cm-1": 731, "symmetry": "Au (∥ b)", "relative_intensity": 2, "raman_active": false, "kinetic_energy": "O 94%", "motion": "stretches Nb–O and In–O"}, {"frequency_cm-1": 793, "symmetry": "Ag", "relative_intensity": null, "raman_active": true, "kinetic_energy": "O 100%", "motion": "stretches Nb–O and In–O"}, {"frequency_cm-1": 857, "symmetry": "Bg", "relative_intensity": null, "raman_active": true, "kinetic_energy": "O 99%", "motion": "stretches Nb–O"}]}}, "ground_state": {"method": "r²SCAN", "program": "dft", "energy_above_hull_meV_per_atom": 144, "magnetic_order": "none"}, "notes_on_the_results": {"notes": ["The second strongest line, at 116i cm⁻¹, is 95% as strong as the strongest, so a small error could make them change places. No line or strength counts as a value, since the structure is unstable.", "The Born charges, as means over directions and each element's atoms, are 2.42 for Ca, 3.34 for In, 7.38 for Nb and −2.63 for O. A line's dipole needn't follow from the mean Born charges, since their principal values run from −6.66 to −1.06 for O.", "An imaginary frequency means that in r²SCAN the crystal would distort along that vibration. Moving the atoms along the vibration at 116i cm⁻¹ would lower the space group to Cc.", "The remaining notes are on the crystal's structure and ground state.", "The crystal's relaxation moved far from the starting structure."]}, "run_times": {"this_property": ["r²SCAN DFPT Γ-point phonons, permittivity and Born charges with their ground state (16 atoms, 36 k-points, further k-points of its own for the field's response): 42 s on 16 vCPUs (Intel Xeon)."]}}